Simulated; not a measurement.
{"material": "amorphous Si₇₀Ta₂₅Al₅ oxide", "family": "silicate, aluminate and oxynitride glasses", "design": {"Al": 5, "Mg": 0, "Sr": 0, "La": 0, "Y": 0, "Sc": 0, "Ta": 25, "Ti": 0, "nitrogen": 0}, "nominal_atomic_percent": {"Si": 22.58, "Ta": 8.06, "Al": 1.61, "O": 67.74}, "method": "One small cell of this glass, which a learned potential quenched from the melt. r²SCAN in the DFT code relaxed the atoms without spin, in a cell whose volume the potential had set, and HSE06 was run on the result. A gap lies between a cell's highest filled and lowest empty levels at Γ, so tail and defect states count. The formation energy is from the elements' crystals and O₂ and N₂ molecules, with no correction. The quench is many orders of magnitude faster than any real melt's, and the glass has no hydrogen or pores, so a deposited film may be denser or lighter. This composition may crystallise or unmix when it is really melted.", "check_against_measurements": "None of these values has been checked against measurements.", "atoms_in_the_cell": {"Al": 2, "O": 54, "Si": 18, "Ta": 6}, "shows_crystalline_order": false, "formation_energy_ev_per_atom": -2.891, "r2scan_gap_ev": 3.662, "hse06_gap_ev": 4.838, "relaxation": {"converged": true, "steps": 13, "energy_change_ev": -0.259, "largest_force_left_ev_per_angstrom": 0.018}, "structure_from_the_learned_potential": {"cubic_cell_side_angstrom": 10.811, "positions_angstrom": {"Al": [[8.821, 7.936, 7.418], [4.894, 9.053, 5.401]], "O": [[8.368, 2.958, 6.414], [5.263, 10.665, 5.981], [0.089, 2.691, 6.958], [6.569, 6.366, 2.918], [4.058, 3.93, 7.505], [8.701, 8.728, 3.47], [10.747, 0.497, 10.37], [6.453, 8.957, 4.424], [8.906, 2.193, 10.749], [10.262, 3.957, 1.364], [9.972, 5.945, 10.726], [7.742, 1.118, 4.626], [5.618, 8.45, 10.617], [7.807, 5.903, 9.799], [2.346, 7.344, 2.24], [3.438, 1.085, 7.607], [3.927, 5.412, 2.99], [4.169, 6.304, 0.594], [7.482, 6.819, 7.333], [2.009, 4.825, 1.283], [9.874, 2.915, 4.368], [1.371, 2.071, 1.459], [7.26, 3.686, 4.03], [6.108, 1.361, 0.592], [1.401, 7.27, 4.682], [1.864, 7.376, 7.281], [3.344, 7.607, 9.373], [8.328, 9.434, 6.568], [2.27, 3.854, 5.415], [8.232, 7.721, 0.915], [5.309, 3.482, 1.946], [10.164, 7.358, 6.478], [8.033, 10.569, 10.173], [4.337, 8.284, 6.892], [9.152, 8.097, 9.151], [5.819, 1.962, 7.637], [3.723, 8.615, 4.185], [6.472, 9.731, 1.792], [2.512, 0.86, 10.119], [6.639, 4.357, 8.044], [4.819, 10.675, 9.541], [4.291, 2.237, 5.473], [1.364, 1.042, 4.874], [0.946, 3.093, 10.189], [5.14, 3.28, 9.936], [2.541, 9.691, 8.379], [9.326, 3.881, 8.761], [7.286, 3.943, 0.523], [4.936, 4.692, 5.133], [0.929, 9.468, 6.011], [1.394, 9.568, 3.42], [5.435, 6.328, 9.067], [9.169, 1.263, 8.32], [9.951, 10.637, 4.52]], "Si": [[4.753, 1.199, 6.64], [3.865, 3.754, 5.888], [5.381, 3.388, 8.322], [0.832, 7.818, 6.122], [9.384, 2.722, 7.642], [8.875, 7.079, 10.346], [6.845, 5.9, 8.453], [0.987, 3.63, 0.975], [3.092, 8.23, 7.903], [4.671, 7.208, 10.162], [8.258, 2.67, 4.814], [2.284, 8.19, 3.634], [3.332, 0.156, 8.927], [5.951, 2.987, 0.529], [1.177, 1.509, 10.704], [9.216, 0.874, 9.904], [3.082, 5.972, 1.754], [0.702, 10.342, 4.665]], "Ta": [[0.736, 2.74, 5.242], [6.257, 10.355, 10.783], [9.045, 4.153, 10.656], [8.128, 10.045, 4.861], [7.241, 8.149, 2.503], [5.699, 4.714, 3.374]]}}, "structure_relaxed_by_dft": {"cubic_cell_side_angstrom": 10.811, "positions_angstrom": {"Al": [[8.767, 7.891, 7.452], [4.859, 9.026, 5.393]], "O": [[8.384, 3.036, 6.366], [5.691, 10.589, 5.89], [0.08, 2.703, 6.972], [6.579, 6.347, 2.928], [4.132, 3.733, 7.475], [8.597, 8.882, 3.478], [10.793, 0.589, 10.235], [6.372, 8.784, 4.382], [8.935, 2.224, 10.718], [10.296, 3.997, 1.385], [9.991, 5.982, 10.752], [7.68, 1.202, 4.625], [5.767, 8.465, 10.386], [7.814, 5.891, 9.831], [2.289, 7.356, 2.32], [3.682, 0.782, 7.413], [3.957, 5.434, 2.973], [4.228, 6.53, 0.697], [7.39, 6.82, 7.388], [2.072, 4.908, 1.212], [9.934, 2.896, 4.367], [1.466, 2.178, 1.273], [7.331, 3.739, 3.968], [6.236, 1.35, 0.636], [1.383, 7.227, 4.791], [1.814, 7.393, 7.385], [3.367, 7.651, 9.399], [8.228, 9.375, 6.576], [2.375, 3.651, 5.379], [8.213, 7.703, 0.954], [5.323, 3.474, 1.931], [10.108, 7.267, 6.54], [8.047, 10.591, 10.144], [4.236, 8.474, 6.936], [9.109, 8.097, 9.176], [5.976, 1.875, 7.665], [3.594, 8.718, 4.242], [6.351, 9.665, 1.765], [2.494, 1.218, 9.773], [6.664, 4.323, 8.042], [4.748, 10.746, 9.679], [4.532, 2.113, 5.424], [1.261, 0.924, 4.947], [0.795, 3.275, 10.11], [5.226, 3.188, 9.943], [2.438, 9.731, 8.521], [9.292, 3.929, 8.733], [7.337, 3.961, 0.57], [4.956, 4.609, 5.102], [0.81, 9.405, 6.097], [1.175, 9.493, 3.502], [5.382, 6.19, 9.131], [9.122, 1.305, 8.28], [9.766, 10.632, 4.713]], "Si": [[5.036, 1.082, 6.582], [3.965, 3.58, 5.856], [5.468, 3.29, 8.333], [0.771, 7.76, 6.214], [9.342, 2.771, 7.629], [8.87, 7.078, 10.374], [6.82, 5.861, 8.506], [1.005, 3.745, 0.905], [3.011, 8.301, 7.97], [4.711, 7.246, 10.137], [8.282, 2.711, 4.773], [2.173, 8.188, 3.716], [3.344, 0.185, 8.877], [6.035, 2.964, 0.551], [1.164, 1.684, 10.52], [9.221, 0.912, 9.865], [3.098, 6.064, 1.769], [0.501, 10.25, 4.764]], "Ta": [[0.754, 2.646, 5.277], [6.266, 10.346, 10.779], [9.086, 4.178, 10.65], [7.887, 10.091, 4.951], [7.214, 8.149, 2.53], [5.709, 4.715, 3.343]]}}, "run_times": ["a learned potential's quench at 7 K/ps in LAMMPS, 4 melts to a run, 4 runs (397 to 403 atoms): 2,858 to 3,637 s each on 4 vCPUs (AMD EPYC).", "a learned potential's quench of 6 small cells in LAMMPS (81 atoms): 320 s on 4 vCPUs (AMD EPYC).", "r²SCAN relaxation, 6 runs (80 to 81 atoms): 40 to 104 s each on 16 vCPUs (Intel Xeon).", "r²SCAN single point, 6 runs (80 to 81 atoms): 9 to 24 s each on 16 vCPUs (Intel Xeon).", "HSE06 single point, 6 runs (80 to 81 atoms): 24 to 30 s each on 16 vCPUs (Intel Xeon)."]}